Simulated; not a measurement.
{"material": "I-42d MgGeP₂(110) on P6₃/mmc InGaO₃(10-12)", "family": "junctions of semiconductors and insulators", "design": {"substrate": "InGaO3", "film": "MgGeP2", "fit": 1}, "method": "One abrupt interface between two stoichiometric slabs in vacuum, at 0 K, with the film strained to the substrate. Indices are on the axes of each space group's standard setting. Each crystal was relaxed beforehand in r²SCAN+rVV10 in VASP. The learned potential PET-MAD ranked its faces and endings, and with D3 chose the arrangement, and but for magnetic metals and some other magnets set the film's thinning and inner displacements and each slab's far face, which DFT holds as they are. r²SCAN+rVV10 in our DFT code (PAW, 480 eV, dipole correction) relaxed up to 6 Å on each side of the interface, and the same atoms of each slab alone, for up to three pairs of endings. The values are those of the pair with the highest work of separation less the cost of its two cuts, which is the potential's less what the bare slabs gain in DFT. Band edges are those of the unstrained bulk crystals in HSE06, plus any spin–orbit shift from r²SCAN in VASP, lined up by the atoms' potentials in each slab's middle, and followed to the interface along any field there.", "check_against_measurements": {"summary": "The valence offsets were compared with published measurements on 103 pairs, whatever face was measured, and the conduction offsets on 40, many of them derived from measured gaps. They were 0.91 and 0.93 eV off (root mean square). Half of the valence offsets were within 0.38 eV, but 19 missed by over 1 eV, and the worst by 3.9 eV. Sorted afterwards, those with a face that is said to be made neutral by a partly filled plane, or with a warning of a field, did no better than predicting no change, and those with a gap of over 6 eV were about 1.2 eV off. The work and the dipole are unchecked. About a fifth of the library was added after this comparison: most of its magnets, ordered alloys and semimetals, every crystal of over 24 atoms, and those with Pr, Nd or a noble gas.", "properties": {"valence offset": {"bar": "missed, with a mean error in a change of 0.92 eV, against a bar of 0.35 and 1.76 for predicting no change", "least_change_taken_as_resolved": "0.95 eV"}, "conduction offset": {"bar": "missed, with a mean error in a change of 0.70 eV, against a bar of 0.35 and 1.42 for predicting no change", "least_change_taken_as_resolved": "0.95 eV"}}}, "known_limit": "Our DFT code often warns that a k-mesh, which is shifted off Γ, lacks the crystal's symmetry. For 107 bulk crystals with that warning, the HSE06 gaps were within 0.1 eV of VASP's. Its effect on the slabs is untested.", "warnings": ["Nothing tests how far the two crystals would react in time, or whether this interface could be grown. Other faces, endings or oxygen contents can give very different values."], "caution": "Some of these results are doubtful; see the notes after them.", "substrate": {"formula": "InGaO3", "space_group": "P6_3/mmc", "lattice_lengths_A": [3.322, 3.322, 12.027], "face": "(10-12)", "cells_in_the_ending": 1, "outer_planes_before_relaxing": "O₂, GaO at 0.9 Å, In₂ at 1.3 Å, GaO at 1.7 Å (the cut goes through a plane of O₄, and leaves it partly filled, with O₂)", "on_the_relaxed_bare_face": "each element's outermost atom lies at a depth of 0.0 Å for O, 0.9 Å for Ga and 1.1 Å for In", "hse06_gap_eV": 3.3, "r2scan_rvv10_gap_without_spin_orbit_coupling_eV": 2.19, "spin_orbit_coupling_included": true, "bare_ionisation_energy_eV": 8.67, "bare_electron_affinity_eV": 5.37}, "film": {"formula": "MgGeP2", "space_group": "I-42d", "lattice_lengths_A": [5.746, 5.746, 10.588], "face": "(110)", "cells_in_the_ending": 1, "outer_planes_before_relaxing": "MgGeP₂, MgGeP₂ at 2.2 Å", "on_the_relaxed_bare_face": "each element's outermost atom lies at a depth of 0.0 Å for P, 0.7 Å for Mg and 0.8 Å for Ge", "note": "The lattice lengths are the unstrained crystal's, and the bare levels the strained film's.", "hse06_gap_eV": 2.09, "r2scan_rvv10_gap_without_spin_orbit_coupling_eV": 1.67, "spin_orbit_coupling_included": true, "bare_ionisation_energy_eV": 5.85, "bare_electron_affinity_eV": 3.77}, "fit": "2 cells of MgGeP₂(110) on 2 of InGaO₃(10-12), with [1-1-1] along [1-210], in 88.6 Å² and 212 atoms; the film is strained by +3.5% and −0.5% in the plane and −0.9% along its normal", "values": {"valence_offset_eV": 2.2, "conduction_offset_eV": 0.99, "work_of_separation_J_per_m2": 1.55, "shortest_distance_across_A": 1.58, "interface_dipole_eV": -0.62, "alignment": "staggered (type II), with the lower conduction edge in InGaO₃ and the higher valence edge in MgGeP₂"}, "standard_errors": {}, "definitions": {"valence_offset_eV": "The film's valence edge less the substrate's.", "conduction_offset_eV": "The film's conduction edge less the substrate's.", "work_of_separation_J_per_m2": "The energy to part the interface into two relaxed slabs, with the film still strained.", "shortest_distance_across_A": "The shortest distance between an atom of the substrate and one of the film.", "interface_dipole_eV": "How far joining raises the film's levels against the substrate's, from where a common vacuum level puts them."}, "search": ["the learned potential PET-MAD, with D3's dispersion, relaxed 32 placings, and has a work of separation of 1.55 J/m² for this one", "InGaO₃ ends, before relaxing and in one cell of its face, in O₂, GaO at 0.9 Å, In₂ at 1.3 Å, GaO at 1.7 Å (the cut goes through a plane of O₄, and leaves it partly filled, with O₂)", "MgGeP₂ ends, before relaxing and in one cell of its face, in MgGeP₂, MgGeP₂ at 2.2 Å"], "other_endings": [], "bonding": "shortest distance across 1.58 Å (P–O, the film's atom first); contacts within 1.17 times their covalent radii and 0.7 Å of both atoms' shortest: P–O 1.1 per nm² at 1.58 Å, Mg–O 4.5 per nm² at 1.95–2.19 Å, P–In 2.3 per nm² at 2.45–2.61 Å, P–Ga 1.1 per nm² at 2.51 Å, Mg–Ga 1.1 per nm² at 2.62 Å, Ge–In 1.1 per nm² at 2.73 Å", "structure": {"cell_A": [[-6.643, 0.0, 0.0], [-3.322, -13.332, 0.0], [0.0, 0.0, 50.4]], "symbols": "O O Ga O In In O Ga O O O O Ga O In In O Ga O O O O Ga O In In O Ga O O O O Ga O In In O Ga O O O O Ga O In In O Ga O O O O Ga O In In O Ga O O O O Ga O In In O Ga O O O O Ga O In In O Ga O O O O Ga O In In O Ga O O O O Ga O In In O Ga O O O O Ga O In In O Ga O O O O Ga O In In O Ga O O O O Ga O In In O Ga O O O O Ga O In In O Ga O O P Mg Ge P P Mg Ge P P Mg Ge P P Mg Ge P P Mg Ge P P Mg Ge P P Mg Ge P P Mg Ge P P Mg Ge P P Mg Ge P P Mg Ge P P Mg Ge P P Mg Ge P P Mg Ge P P Mg Ge P P Mg Ge P P Mg Ge P P Mg Ge P", "substrate_atoms": 140, "positions_from_the_learned_potential_A": [[-5.0, -6.97, 7.28], [-4.98, -10.98, 7.56], [-6.64, -11.22, 8.22], [-6.65, -2.37, 8.05], [-6.66, -7.4, 8.32], [-4.98, -1.14, 8.7], [-6.64, -13.05, 8.88], [-6.64, -3.85, 9.17], [-6.65, -5.57, 9.74], [-6.64, -10.22, 9.86], [-4.98, -3.31, 9.93], [-4.98, -7.97, 9.84], [-4.98, -9.71, 10.66], [-4.98, -0.88, 10.85], [-4.98, -6.28, 11.11], [-6.64, -12.83, 11.14], [-4.98, -11.51, 11.55], [-4.98, -2.65, 11.7], [-4.98, -4.46, 12.4], [-4.98, -8.91, 12.44], [-6.64, -2.28, 12.5], [-3.32, -6.72, 12.43], [-3.32, -8.5, 13.31], [-6.64, -12.99, 13.33], [-6.64, -4.96, 13.74], [-4.98, -11.63, 13.74], [-3.32, -10.27, 14.15], [-6.64, -1.43, 14.17], [-6.64, -3.19, 15.02], [-6.64, -7.68, 15.04], [-4.98, -1.01, 15.04], [-4.98, -5.5, 15.06], [-4.98, -7.26, 15.9], [-4.98, -11.75, 15.92], [-4.98, -3.72, 16.33], [-6.64, -10.39, 16.33], [-4.98, -9.03, 16.75], [-4.98, -0.18, 16.77], [-4.98, -1.95, 17.61], [-4.98, -6.44, 17.63], [-6.64, -13.1, 17.63], [-3.32, -4.26, 17.65], [-3.32, -6.02, 18.5], [-6.64, -10.51, 18.52], [-6.64, -2.48, 18.93], [-4.98, -9.15, 18.93], [-3.32, -7.79, 19.34], [-6.64, -12.27, 19.36], [-6.64, -0.71, 20.25], [-6.67, -5.23, 20.23], [-4.97, -11.87, 20.27], [-4.99, -2.98, 20.25], [-5.0, -4.72, 21.05], [-4.99, -9.25, 21.16], [-4.97, -1.26, 21.55], [-6.65, -7.73, 21.43], [-4.92, -6.53, 21.83], [-4.9, -11.02, 21.97], [-4.87, -12.83, 22.9], [-5.14, -4.07, 22.8], [-6.65, -10.81, 22.68], [-3.32, -1.73, 22.94], [-3.07, -3.34, 24.01], [-6.58, -7.74, 23.62], [-6.6, -13.2, 24.03], [-4.97, -6.09, 23.91], [-3.28, -5.13, 24.63], [-6.68, -9.51, 24.0], [-5.22, -10.14, 24.91], [-4.51, -2.72, 25.29], [-8.32, -6.97, 7.28], [-8.3, -10.98, 7.56], [-3.32, -11.22, 8.22], [-3.33, -2.37, 8.05], [-3.34, -7.4, 8.32], [-1.66, -1.14, 8.7], [-3.32, -13.05, 8.88], [-3.32, -3.85, 9.17], [-3.32, -5.57, 9.74], [-3.32, -10.22, 9.86], [-1.66, -3.31, 9.93], [-8.3, -7.97, 9.84], [-8.3, -9.71, 10.66], [-1.66, -0.88, 10.85], [-1.66, -6.28, 11.11], [-3.32, -12.83, 11.14], [-8.3, -11.51, 11.55], [-1.66, -2.65, 11.7], [-1.66, -4.46, 12.4], [-8.3, -8.91, 12.44], [-3.32, -2.28, 12.5], [-6.64, -6.72, 12.43], [-6.64, -8.5, 13.31], [-3.32, -12.99, 13.33], [-3.32, -4.96, 13.74], [-8.3, -11.63, 13.74], [-6.64, -10.27, 14.15], [-3.32, -1.43, 14.17], [-3.32, -3.19, 15.02], [-3.32, -7.68, 15.04], [-1.66, -1.01, 15.04], [-1.66, -5.5, 15.06], [-8.3, -7.26, 15.9], [-8.3, -11.75, 15.92], [-1.66, -3.72, 16.33], [-3.32, -10.39, 16.33], [-8.3, -9.03, 16.75], [-1.66, -0.18, 16.77], [-1.66, -1.95, 17.61], [-1.66, -6.44, 17.63], [-3.32, -13.1, 17.63], [-6.64, -4.26, 17.65], [-6.64, -6.02, 18.5], [-3.32, -10.51, 18.52], [-3.32, -2.48, 18.93], [-8.3, -9.15, 18.93], [-6.64, -7.79, 19.34], [-3.32, -12.27, 19.36], [-3.31, -0.7, 20.26], [-3.35, -5.14, 20.17], [-8.32, -11.88, 20.25], [-1.65, -2.99, 20.2], [-1.71, -4.78, 21.02], [-8.29, -9.25, 21.16], [-1.64, -1.29, 21.54], [-3.32, -7.93, 21.56], [-1.72, -6.54, 21.94], [-8.37, -11.04, 21.94], [-8.33, -12.83, 22.88], [-1.72, -3.96, 22.66], [-3.3, -10.62, 22.94], [-6.6, -1.73, 22.9], [-6.81, -3.48, 23.62], [-3.4, -7.87, 23.85], [-6.61, -0.03, 24.22], [-1.69, -6.45, 24.12], [-6.67, -5.1, 24.69], [-3.33, -9.58, 24.68], [-8.09, -9.94, 25.1], [-1.48, -2.83, 24.95], [-5.31, -2.89, 43.12], [-5.85, -10.61, 42.46], [-5.06, -0.85, 42.35], [-6.33, -13.18, 42.78], [-9.73, -12.98, 40.93], [-2.8, -10.42, 40.86], [-1.97, -0.43, 40.78], [-2.12, -2.78, 40.61], [-6.26, -12.79, 38.87], [-5.3, -0.43, 38.73], [-6.13, -10.43, 38.73], [-5.57, -3.02, 38.66], [-2.27, -3.0, 36.84], [-1.97, -0.43, 36.73], [-2.81, -10.41, 36.72], [-9.59, -12.76, 36.61], [-5.44, -2.76, 34.83], [-6.12, -10.43, 34.71], [-5.3, -0.41, 34.72], [-6.42, -13.0, 34.6], [-9.74, -13.0, 32.82], [-2.8, -10.43, 32.71], [-1.98, -0.41, 32.7], [-2.12, -2.76, 32.58], [-6.29, -12.81, 30.79], [-5.35, -0.4, 30.64], [-6.14, -10.46, 30.71], [-5.5, -2.95, 30.52], [-2.05, -3.03, 28.64], [-2.09, -0.45, 28.53], [-2.85, -10.39, 28.77], [-9.78, -12.71, 28.57], [-5.38, -2.72, 26.6], [-6.55, -10.38, 26.47], [-5.52, -0.3, 26.68], [-6.66, -12.91, 26.46], [-3.65, -9.55, 43.12], [-7.51, -3.95, 42.46], [-3.4, -7.51, 42.35], [-7.99, -6.52, 42.78], [-4.75, -6.32, 40.93], [-4.46, -3.76, 40.86], [-6.95, -7.09, 40.78], [-7.11, -9.45, 40.61], [-7.92, -6.12, 38.87], [-3.64, -7.09, 38.73], [-1.14, -3.76, 38.73], [-3.91, -9.68, 38.66], [-7.25, -9.66, 36.84], [-6.95, -7.1, 36.73], [-4.47, -3.74, 36.72], [-4.61, -6.1, 36.61], [-3.78, -9.43, 34.83], [-1.14, -3.76, 34.71], [-3.64, -7.07, 34.72], [-8.08, -6.33, 34.6], [-4.76, -6.33, 32.82], [-4.46, -3.77, 32.71], [-6.96, -7.07, 32.7], [-7.1, -9.43, 32.58], [-7.9, -6.08, 30.81], [-3.6, -7.07, 30.73], [-1.09, -3.7, 30.65], [-3.97, -9.64, 30.65], [-7.27, -9.73, 28.84], [-6.8, -7.21, 28.83], [-4.29, -3.6, 28.6], [-4.63, -5.94, 28.64], [-4.01, -9.3, 27.08], [-7.63, -4.11, 26.33], [-3.23, -7.2, 27.44], [-7.9, -6.64, 26.71]], "relaxed_positions_A": [[-5.0, -6.97, 7.28], [-4.98, -10.98, 7.56], [-6.64, -11.22, 8.22], [-6.65, -2.37, 8.05], [-6.66, -7.4, 8.32], [-4.98, -1.14, 8.7], [-6.64, -13.05, 8.88], [-6.64, -3.85, 9.17], [-6.65, -5.57, 9.74], [-6.64, -10.22, 9.86], [-4.98, -3.31, 9.93], [-4.98, -7.97, 9.84], [-4.98, -9.71, 10.66], [-4.98, -0.88, 10.85], [-4.98, -6.28, 11.11], [-6.64, -12.83, 11.14], [-4.98, -11.51, 11.55], [-4.98, -2.65, 11.7], [-4.98, -4.46, 12.4], [-4.98, -8.91, 12.44], [-6.64, -2.28, 12.5], [-3.32, -6.72, 12.43], [-3.32, -8.5, 13.31], [-6.64, -12.99, 13.33], [-6.64, -4.96, 13.74], [-4.98, -11.63, 13.74], [-3.32, -10.27, 14.15], [-6.64, -1.43, 14.17], [-6.64, -3.19, 15.02], [-6.64, -7.68, 15.04], [-4.98, -1.01, 15.04], [-4.98, -5.5, 15.06], [-4.98, -7.26, 15.9], [-4.98, -11.75, 15.92], [-4.98, -3.72, 16.33], [-6.64, -10.39, 16.33], [-4.98, -9.03, 16.75], [-4.98, -0.18, 16.77], [-4.98, -1.95, 17.61], [-4.98, -6.44, 17.63], [-6.64, -13.1, 17.63], [-3.32, -4.26, 17.65], [-3.32, -6.02, 18.5], [-6.64, -10.51, 18.52], [-6.64, -2.48, 18.93], [-4.98, -9.15, 18.93], [-3.32, -7.79, 19.34], [-6.64, -12.27, 19.36], [-6.64, -0.71, 20.24], [-6.67, -5.23, 20.22], [-4.97, -11.86, 20.24], [-4.99, -2.99, 20.23], [-5.0, -4.73, 21.05], [-5.0, -9.25, 21.15], [-4.97, -1.27, 21.55], [-6.65, -7.75, 21.44], [-4.92, -6.53, 21.81], [-4.9, -11.03, 21.96], [-4.86, -12.84, 22.87], [-5.14, -4.07, 22.79], [-6.65, -10.82, 22.65], [-3.32, -1.73, 22.94], [-3.08, -3.34, 24.02], [-6.57, -7.77, 23.62], [-6.6, -13.18, 24.02], [-4.97, -6.09, 23.9], [-3.27, -5.14, 24.59], [-6.67, -9.54, 24.01], [-5.22, -10.2, 24.89], [-4.55, -2.75, 25.27], [-8.32, -6.97, 7.28], [-8.3, -10.98, 7.56], [-3.32, -11.22, 8.22], [-3.33, -2.37, 8.05], [-3.34, -7.4, 8.32], [-1.66, -1.14, 8.7], [-3.32, -13.05, 8.88], [-3.32, -3.85, 9.17], [-3.32, -5.57, 9.74], [-3.32, -10.22, 9.86], [-1.66, -3.31, 9.93], [-8.3, -7.97, 9.84], [-8.3, -9.71, 10.66], [-1.66, -0.88, 10.85], [-1.66, -6.28, 11.11], [-3.32, -12.83, 11.14], [-8.3, -11.51, 11.55], [-1.66, -2.65, 11.7], [-1.66, -4.46, 12.4], [-8.3, -8.91, 12.44], [-3.32, -2.28, 12.5], [-6.64, -6.72, 12.43], [-6.64, -8.5, 13.31], [-3.32, -12.99, 13.33], [-3.32, -4.96, 13.74], [-8.3, -11.63, 13.74], [-6.64, -10.27, 14.15], [-3.32, -1.43, 14.17], [-3.32, -3.19, 15.02], [-3.32, -7.68, 15.04], [-1.66, -1.01, 15.04], [-1.66, -5.5, 15.06], [-8.3, -7.26, 15.9], [-8.3, -11.75, 15.92], [-1.66, -3.72, 16.33], [-3.32, -10.39, 16.33], [-8.3, -9.03, 16.75], [-1.66, -0.18, 16.77], [-1.66, -1.95, 17.61], [-1.66, -6.44, 17.63], [-3.32, -13.1, 17.63], [-6.64, -4.26, 17.65], [-6.64, -6.02, 18.5], [-3.32, -10.51, 18.52], [-3.32, -2.48, 18.93], [-8.3, -9.15, 18.93], [-6.64, -7.79, 19.34], [-3.32, -12.27, 19.36], [-3.31, -0.7, 20.25], [-3.34, -5.14, 20.16], [-8.32, -11.87, 20.23], [-1.65, -3.0, 20.19], [-1.71, -4.79, 21.03], [-8.29, -9.25, 21.14], [-1.65, -1.32, 21.56], [-3.32, -7.95, 21.59], [-1.72, -6.54, 21.95], [-8.37, -11.05, 21.94], [-8.34, -12.83, 22.86], [-1.72, -3.93, 22.64], [-3.3, -10.6, 22.9], [-6.6, -1.74, 22.89], [-6.81, -3.48, 23.63], [-3.4, -7.89, 23.84], [-6.61, -0.04, 24.22], [-1.69, -6.5, 24.16], [-6.68, -5.11, 24.66], [-3.34, -9.6, 24.7], [-8.1, -9.98, 25.08], [-1.49, -2.84, 24.95], [-5.31, -2.89, 43.12], [-5.85, -10.62, 42.45], [-5.06, -0.85, 42.34], [-6.33, -13.19, 42.77], [-9.73, -12.99, 40.92], [-2.79, -10.43, 40.85], [-1.97, -0.43, 40.77], [-2.12, -2.79, 40.6], [-6.26, -12.79, 38.86], [-5.3, -0.43, 38.72], [-6.12, -10.43, 38.72], [-5.57, -3.02, 38.65], [-2.26, -3.0, 36.83], [-1.97, -0.44, 36.73], [-2.81, -10.41, 36.71], [-9.59, -12.77, 36.6], [-5.43, -2.77, 34.82], [-6.12, -10.44, 34.7], [-5.3, -0.41, 34.71], [-6.42, -13.0, 34.59], [-9.74, -13.0, 32.81], [-2.8, -10.44, 32.7], [-1.98, -0.41, 32.69], [-2.11, -2.77, 32.58], [-6.28, -12.81, 30.78], [-5.33, -0.4, 30.65], [-6.14, -10.47, 30.71], [-5.5, -2.94, 30.52], [-2.04, -3.03, 28.63], [-2.08, -0.45, 28.56], [-2.84, -10.39, 28.77], [-9.76, -12.71, 28.58], [-5.39, -2.72, 26.61], [-6.55, -10.42, 26.47], [-5.49, -0.31, 26.7], [-6.62, -12.96, 26.45], [-3.65, -9.56, 43.12], [-7.51, -3.95, 42.45], [-3.4, -7.52, 42.34], [-7.99, -6.52, 42.77], [-4.75, -6.32, 40.92], [-4.45, -3.76, 40.85], [-6.95, -7.1, 40.77], [-7.1, -9.46, 40.6], [-7.92, -6.12, 38.86], [-3.64, -7.1, 38.72], [-1.14, -3.77, 38.72], [-3.91, -9.69, 38.65], [-7.25, -9.67, 36.83], [-6.95, -7.11, 36.73], [-4.47, -3.75, 36.71], [-4.6, -6.1, 36.6], [-3.77, -9.44, 34.82], [-1.14, -3.77, 34.7], [-3.64, -7.08, 34.71], [-8.08, -6.34, 34.59], [-4.76, -6.34, 32.81], [-4.46, -3.77, 32.7], [-6.96, -7.08, 32.69], [-7.1, -9.44, 32.58], [-7.9, -6.08, 30.8], [-3.61, -7.07, 30.7], [-1.08, -3.7, 30.65], [-3.97, -9.63, 30.64], [-7.26, -9.75, 28.82], [-6.79, -7.25, 28.85], [-4.29, -3.58, 28.6], [-4.64, -5.92, 28.58], [-4.01, -9.27, 27.09], [-7.63, -4.09, 26.35], [-3.22, -7.17, 27.41], [-7.87, -6.63, 26.72]], "largest_force_eV_per_A": 0.044}, "notes_on_the_results": {"warnings": ["Alone, the slab of InGaO₃ has states deep in its gap, as a face that isn't fully reconstructed does. Its bare levels, the dipole and the work may therefore be far from a real surface's, and so may the line-up where the crystals hardly bond.", "The joined cell has rearranged, moving an atom of O in InGaO₃ by 2.4 Å, and another search could end elsewhere.", "The crystals have begun to react or mix, and the values include that. These atoms have lost at least half of their shortest bonds to their own crystal, and are bonded to the other: 1 O of InGaO₃ (from In to P) and 1 O of InGaO₃ (from In to Mg).", "Alone, the slab of InGaO₃ has rearranged, moving an atom of O by 2.1 Å, much as in the joined cell. Its bare levels are that slab's, and the work is measured against it."]}, "run_times": ["structure search with the learned potential PET-MAD and D3 (212 atoms): 700 s on 16 vCPUs (AMD EPYC).", "r²SCAN+rVV10 potentials and edges of a bulk crystal in our DFT code, 2 runs (8 to 10 atoms): 5 to 6 s each on 16 vCPUs (AMD EPYC).", "HSE06 band edges of a bulk crystal in our DFT code, 2 runs (8 to 10 atoms): 8 to 10 s each on 16 vCPUs (AMD EPYC).", "r²SCAN+rVV10 relaxation of a slab in our DFT code, 3 runs (72 to 212 atoms): 62 to 1,196 s each on 16 vCPUs (AMD EPYC).", "r²SCAN+rVV10 single point of a slab in our DFT code, 3 runs (72 to 212 atoms): 30 to 723 s each on 16 vCPUs (AMD EPYC, Intel Xeon)."]}